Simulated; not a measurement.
{"property": "segregation of a dopant, solute or vacancy to a planar fault", "host": "ZnO", "host_structure": "wurtzite", "fault": "prismatic stacking fault on (1 1 -2 0), with a shift of 1/2[1 -1 0 1]", "guest": "In on a site of Zn, at a charge of +1", "series": ["Guests on sites of Zn at the prismatic stacking fault on (1 1 -2 0), with a shift of 1/2[1 -1 0 1] in wurtzite ZnO"], "definition": "A segregation energy is that of the cell with the guest at a site, less that with it at the reference, 12.2 Å from the fault's middle. A negative one means that the fault binds the guest. The cell has a uniform background of opposite charge, and no free carriers. The record is for this charge alone, which needn't be the stable one.", "method": "r²SCAN, with plane waves and PAW, in a fixed periodic cell of 240 sites, in which the faults lie 24 Å apart and the guest 10.4 Å from its images. The learned potential PET-MAD, which knows no charge, relaxed 24 starts, with the guest or its neighbours pushed off each site. r²SCAN relaxed every atom, from each ideal site, shaken and without symmetry. The plane waves faded out smoothly about a cutoff of 540 eV, with Gaussian smearing of 0.01 eV, and energies are taken to zero width. The k-mesh was 2×2×1, shifted off Γ. The DFT code's search for lower electronic states ran on each final structure, and included magnetic ones. HSE06 and PBEsol repeated the main sites as single points on r²SCAN's structures, at 510 and 510 eV. The structures were scaled by 0.999 for PBEsol, which brings the pure host to that functional's own volume. There is no spin–orbit coupling, and no vibration or temperature. Neighbours are listed out to 2.40 Å, or to 1.22 times the nearest one's distance if that is more.", "known_errors": "No segregation energy has been checked against a measurement. Wider or longer cells moved ten guests' energies by 0.003 eV (3%) on average, and at most by 0.019. A search with about three times the starts, and harder shakes, changed one of 32 cases drawn at random by over 0.01 eV: an interstitial H, by 0.08. None of those guests had a lone pair.", "segregation_energy_on_the_site_nearest_the_fault's_middle_eV": {"r2SCAN": -0.037, "HSE06": -0.023, "PBEsol": -0.036}, "agreement": "The methods agree on the sign. They span 0.014, or 44% of their mean size.", "sites": [{"height_ang": 0.93, "segregation_energy_eV": {"r2SCAN": -0.037, "HSE06": -0.023, "PBEsol": -0.036}, "r2SCAN": {"without_the_guest": {"neighbours_ang": "1 O at 1.932, 1 O at 1.970, 1 O at 1.975, 1 O at 2.062", "bader_charge_e": 1.28}, "neighbours_ang": "1 O at 2.029, 1 O at 2.053, 1 O at 2.072, 1 O at 2.131", "move_off_the_site_ang": 0.08, "bader_charge_e": 1.83, "gap_on_a_mesh_that_misses_the_band_edges_eV": 1.89}}, {"height_ang": 2.52, "segregation_energy_eV": {"r2SCAN": -0.013, "HSE06": -0.01, "PBEsol": -0.01}, "r2SCAN": {"without_the_guest": {"neighbours_ang": "1 O at 1.936, 1 O at 1.971, 2 O at 1.976", "bader_charge_e": 1.3}, "neighbours_ang": "1 O at 2.025, 2 O at 2.059, 1 O at 2.072", "move_off_the_site_ang": 0.02, "bader_charge_e": 1.84, "gap_on_a_mesh_that_misses_the_band_edges_eV": 1.89}}, {"height_ang": 4.15, "segregation_energy_eV": {"r2SCAN": 0.01}, "r2SCAN": {"without_the_guest": {"neighbours_ang": "2 O at 1.970, 2 O at 1.975", "bader_charge_e": 1.29}, "neighbours_ang": "3 O at 2.056, 1 O at 2.072", "move_off_the_site_ang": 0.01, "bader_charge_e": 1.84, "gap_on_a_mesh_that_misses_the_band_edges_eV": 1.86}}, {"height_ang": -5.77, "segregation_energy_eV": {"r2SCAN": 0.0}, "r2SCAN": {"without_the_guest": {"neighbours_ang": "3 O at 1.970, 1 O at 1.979", "bader_charge_e": 1.29}, "neighbours_ang": "3 O at 2.056, 1 O at 2.074", "move_off_the_site_ang": 0.01, "bader_charge_e": 1.84, "gap_on_a_mesh_that_misses_the_band_edges_eV": 1.86}}, {"height_ang": 10.62, "segregation_energy_eV": {"r2SCAN": 0.0}, "r2SCAN": {"without_the_guest": {"neighbours_ang": "3 O at 1.971, 1 O at 1.979", "bader_charge_e": 1.29}, "neighbours_ang": "3 O at 2.056, 1 O at 2.074", "move_off_the_site_ang": 0.01, "bader_charge_e": 1.84, "gap_on_a_mesh_that_misses_the_band_edges_eV": 1.82}}, {"height_ang": 12.24, "role": "the reference", "stands_at_eV": 0.0, "r2SCAN": {"without_the_guest": {"neighbours_ang": "3 O at 1.971, 1 O at 1.979", "bader_charge_e": 1.29}, "neighbours_ang": "3 O at 2.056, 1 O at 2.074", "move_off_the_site_ang": 0.01, "bader_charge_e": 1.84, "gap_on_a_mesh_that_misses_the_band_edges_eV": 1.82}}], "clean_fault_r2SCAN": {"energy_mJ_per_m2": 522, "expansion_along_the_normal_ang": 0.215, "volume_for_each_site_ang3": 11.92}, "perfect_crystal_r2SCAN": {"space_group": "P6_3mc (186)", "unstrained_cell_to_which_the_indices_refer": {"a_ang": 3.236, "b_ang": 3.236, "c_ang": 5.212, "alpha": 90.0, "beta": 90.0, "gamma": 120.0}, "bulk_modulus_at_fixed_shape_and_sites_GPa": 150, "unstrained_gap_eV": 1.26}, "structures_r2SCAN": {"about": "The atoms are those nearest the guest, in Å from it, with z along the fault's normal.", "cell_ang": [[10.423, 0.0, 0.0], [0.0, 11.208, 0.0], [-2.606, 0.0, 24.482]], "at_a_height_of_0.93_ang": ["In 0.000 0.000 0.000", "O 0.607 0.885 1.722", "O 0.619 -0.088 -1.956", "O -2.072 -0.007 -0.002", "O 0.578 -2.051 -0.015", "Zn -0.052 -2.095 -1.921", "O 3.102 -0.050 0.002", "Zn 2.624 0.864 1.660", "Zn -0.069 2.776 1.660", "Zn 2.629 -0.106 -1.927", "Zn -2.730 0.864 1.641", "Zn 2.592 -2.056 -0.001", "Zn -2.716 -0.096 -1.912", "Zn -0.079 -0.123 3.322", "Zn -0.066 -2.956 1.619", "Zn -2.697 -2.038 -0.001", "O -2.016 -2.026 -1.849", "O 0.587 3.506 -0.008", "Zn -0.069 0.845 -3.540"], "at_the_reference": ["In 0.000 0.000 0.000", "O 0.628 0.976 1.696", "O 0.628 0.976 -1.696", "O 0.626 -1.959 0.000", "O -2.074 0.005 0.000", "O 3.125 0.005 0.000", "Zn 2.645 -1.915 0.000", "Zn 2.646 0.962 1.668", "Zn 2.646 0.962 -1.667", "Zn -2.695 -1.909 0.000", "Zn -2.693 0.961 1.662", "Zn -2.693 0.961 -1.662", "Zn -0.032 -2.864 -1.667", "Zn -0.032 -2.864 1.667", "Zn -0.033 2.869 1.659", "Zn -0.033 2.869 -1.659", "Zn -0.028 -0.004 -3.324", "Zn -0.028 -0.005 3.324"]}, "run_times": ["r²SCAN relaxation of the perfect crystal, in the DFT code (4 atoms): 13 s on 8 vCPUs (AMD EPYC).", "a search of a boundary's structures on the learned potential PET-MAD (60 atoms): 88 s on 16 vCPUs (AMD EPYC).", "r²SCAN relaxation of a fault, with single points of it and of the perfect crystal, in the DFT code (60 atoms): 965 s on 16 vCPUs (Intel Xeon).", "a search of a guest's sites and forms on the learned potential PET-MAD (240 atoms): 82 s on 16 vCPUs (Intel Xeon).", "r²SCAN runs of the wide cell without a guest, in the DFT code, 2 runs (240 atoms): 50 to 194 s each on 16 vCPUs (AMD EPYC, Intel Xeon).", "r²SCAN relaxation and single point of a guest at one site, in the DFT code, 6 runs (240 atoms): 298 to 968 s each on 16 vCPUs (AMD EPYC, Intel Xeon).", "HSE06 single points on r²SCAN's structures, in the DFT code (240 atoms): 85 s on one H100.", "PBEsol search for the perfect crystal's volume, in the DFT code (4 atoms): 4 s on 8 vCPUs (AMD EPYC).", "PBEsol single points on r²SCAN's structures, in the DFT code, 3 runs (240 atoms): 263 to 430 s each on 16 vCPUs (AMD EPYC 9755, Intel Xeon 6975P-C)."]}